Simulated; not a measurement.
{"property": "how strain changes a point defect's energies", "host": "zinc-blende ZnS", "formula": "ZnS", "defect": "Ti on a site of Zn", "symbol": "Ti_Zn", "method": "Plane-wave PAW DFT, in a supercell of 256 sites with one k-point away from Γ, Gaussian smearing of 0.01 eV and no symmetry, at 0 K and without vibrations, dispersion or spin–orbit coupling. Each charge starts from its own lowest site, structure and spin, which a search of many sites, rebonded shapes and random moves had found in r²SCAN and HSE06, without strain. HSE06 relaxed the atoms to 0.005 eV/Å without strain, and to 0.01 at each strain of the series. DD-r²SCAN and r²SCAN each moved the atoms again, without strain. Each method has its own lattice and elastic constants, and its cutoff's middle is 390 eV in HSE06, 450 eV in DD-r²SCAN and 450 eV in r²SCAN. DD-r²SCAN is a dielectric-dependent global hybrid on r²SCAN, whose 18.4% of exact exchange is the inverse of r²SCAN's optical permittivity. G₀W₀ gives only the slope of the host's gap, on r²SCAN's orbitals and lattice and among 6×6×6 k-points. Each relaxed cell was searched for lower electronic states, with an open shell's net spin held. A strained one starts from the unstrained structure and magnetic order, so another form may come lower under strain. Dipoles come from the stress less the perfect supercell's, averaged over the defect's own symmetry. Charged formation energies have Kumagai and Oba's correction, with r²SCAN's static permittivity and its slope in the strain. Their dipoles take the band edge's own slope, in place of the program's estimated offset.", "known_error": "Against measurements, and as a share of their mean size, HSE06 missed the volumes of 12 dopants in Si, Ge, GaAs and diamond by 20% on average, the pressure shifts of 16 levels in Si, Ge, GaAs and InP by 19%, and the traceless dipoles of 6 defects in Si and diamond by 26%, with every clear sign right. Most of those levels' shifts are largely the band's own. No other host was checked, and so no oxide or nitride.", "definitions": "Strain and stress are positive in tension. The conventional cell's a lies along x and its b in the plane of x and y, and tensors are listed as xx, yy, zz, yz, xz and xy. The elastic dipole is minus the formation energy's slope in the strain, with the atoms' chemical potentials fixed. The relaxation volume is that energy's slope in the pressure, where 1 Å³ is 6.24 meV/GPa. It's the crystal's change of volume at a fixed number of sites. An atom's listed neighbours are only its nearest, and may leave out bonds that are over about a tenth longer. A charged defect's values depend on where its electrons go, and have the Fermi level tied to the valence band's top unless they name the conduction band. Where a strain splits either edge, dipoles and slopes take its mean, while the series takes the highest valence state and the lowest conduction one. Under biaxial strain the crystal is a film on the named plane with a free face, and under uniaxial stress a bar along the named direction with free sides, both by linear elasticity. Slopes are for the printed orientation under each equivalent plane or direction. The series takes at each sign the one that lowers the energy most, as if the defect could turn. Each charge is oriented and turned by itself, so the difference of two charges' printed slopes needn't be a level's.", "notes": [], "host_crystal": {"space_group": "F-43m", "a_b_c_Å": {"HSE06": [5.425, 5.425, 5.425], "DD-r²SCAN": [5.393, 5.393, 5.393], "r²SCAN": [5.39, 5.39, 5.39]}, "volume_per_atom_Å3": {"HSE06": 19.96, "DD-r²SCAN": 19.61, "r²SCAN": 19.58}, "bulk_modulus_GPa": {"HSE06": 75, "DD-r²SCAN": 80, "r²SCAN": 79}, "elastic_constants_in_HSE06_GPa": {"C11": 103, "C12": 61, "C44": 48}, "band_gap_eV": {"HSE06": 3.28, "DD-r²SCAN": 3.93, "r²SCAN": 2.71}, "gap_under_pressure_meV_per_GPa": {"HSE06": 63.2, "DD-r²SCAN": 61.6, "r²SCAN": 58.5, "G₀W₀": 63.8}, "dipole_to_add_per_unit_charge_for_the_conduction_band_in_HSE06_eV": [4.7, 4.7, 4.7, 0.0, 0.0, 0.0]}, "states": [{"charge": 2, "net_spin_μB": 0, "structure_in_HSE06": {"point_group_within_0.04_Å": "-43m", "in_words": "One Ti has 4 S at 2.28 Å, and lies on a site of Zn, which in the perfect crystal has 4 neighbours at a mean 2.35 Å.", "nearest_atoms_Å": ["Ti 0.00 0.00 0.00", "S 1.32 1.32 1.32", "S -1.32 1.32 -1.32", "S -1.32 -1.32 1.32", "S 1.32 -1.32 -1.32"]}, "Bader_charges_and_volumes_in_HSE06": "Ti +1.89 e and 10.4 Å³; the perfect host's S -0.98 e and 26.7 Å³; the perfect host's Zn +0.98 e and 13.2 Å³", "elastic_dipole_eV": {"HSE06": [6.2, 6.2, 6.2, 0.0, 0.0, 0.0], "DD-r²SCAN": [6.6, 6.6, 6.6, 0.0, 0.0, 0.0], "r²SCAN": [6.6, 6.6, 6.6, 0.0, 0.0, 0.0]}, "relaxation_volume_Å3": {"HSE06": 13.3, "DD-r²SCAN": 13.3, "r²SCAN": 13.5}, "relaxation_volume_with_the_Fermi_level_at_the_conduction_band_Å3": {"HSE06": 33.5, "DD-r²SCAN": 33.0, "r²SCAN": 32.2}, "slopes_of_the_formation_energy": {"meV_per_%_of_biaxial_strain": {"(0 0 1), (0 1 0), (1 0 0)": {"HSE06": -51, "DD-r²SCAN": -53, "r²SCAN": -53}}, "meV_per_%_of_strain_under_uniaxial_stress": {"[1 1 0], [1 -1 0], [1 0 -1], [0 1 1], [0 1 -1], [1 0 1]": {"HSE06": -26, "DD-r²SCAN": -27, "r²SCAN": -27}}}}, {"charge": 1, "net_spin_μB": 1, "structure_in_HSE06": {"point_group_within_0.04_Å": "-42m", "in_words": "One Ti has 4 S at 2.37 Å, and lies on a site of Zn, which in the perfect crystal has 4 neighbours at a mean 2.35 Å. The largest moments, in μB, are 0.90 on Ti.", "nearest_atoms_Å": ["Ti 0.00 0.00 0.00", "S 1.39 1.36 1.36", "S 1.39 -1.36 -1.36", "S -1.39 1.36 -1.36", "S -1.39 -1.36 1.36"]}, "Bader_charges_and_volumes_in_HSE06": "Ti +1.75 e and 11.6 Å³", "elastic_dipole_eV": {"HSE06": [4.5, 3.6, 3.6, 0.0, 0.0, 0.0], "DD-r²SCAN": [5.0, 4.1, 4.1, 0.0, 0.0, 0.0], "r²SCAN": [4.9, 4.0, 4.0, 0.0, 0.0, 0.0]}, "relaxation_volume_Å3": {"HSE06": 8.3, "DD-r²SCAN": 8.7, "r²SCAN": 8.7}, "relaxation_volume_with_the_Fermi_level_at_the_conduction_band_Å3": {"HSE06": 18.4, "DD-r²SCAN": 18.6, "r²SCAN": 18.1}, "slopes_of_the_formation_energy": {"meV_per_%_of_biaxial_strain": {"(0 0 1), (0 1 0)": {"HSE06": -38, "DD-r²SCAN": -42, "r²SCAN": -41}, "(1 0 0)": {"HSE06": -19, "DD-r²SCAN": -21, "r²SCAN": -20}}, "meV_per_%_of_strain_under_uniaxial_stress": {"[1 1 0], [1 -1 0], [1 0 -1], [1 0 1]": {"HSE06": -19, "DD-r²SCAN": -21, "r²SCAN": -21}, "[0 1 1], [0 1 -1]": {"HSE06": -10, "DD-r²SCAN": -11, "r²SCAN": -10}}}}, {"charge": 0, "net_spin_μB": 2, "structure_in_HSE06": {"point_group_within_0.04_Å": "-43m", "in_words": "One Ti has 4 S at 2.45 Å, and lies on a site of Zn, which in the perfect crystal has 4 neighbours at a mean 2.35 Å. The largest moments, in μB, are 1.69 on Ti.", "nearest_atoms_Å": ["Ti 0.00 0.00 0.00", "S 1.42 -1.42 -1.42", "S -1.42 1.42 -1.42", "S 1.42 1.42 1.42", "S -1.42 -1.42 1.42"]}, "Bader_charges_and_volumes_in_HSE06": "Ti +1.43 e and 13.7 Å³", "elastic_dipole_eV": {"HSE06": [3.5, 3.5, 3.5, 0.0, 0.0, 0.0], "DD-r²SCAN": [4.1, 4.1, 4.1, 0.0, 0.0, 0.0], "r²SCAN": [3.6, 3.6, 3.6, 0.0, 0.0, 0.0]}, "relaxation_volume_Å3": {"HSE06": 7.6, "DD-r²SCAN": 8.1, "r²SCAN": 7.4}, "slopes_of_the_formation_energy": {"meV_per_%_of_biaxial_strain": {"(0 0 1), (0 1 0), (1 0 0)": {"HSE06": -29, "DD-r²SCAN": -32, "r²SCAN": -29}}, "meV_per_%_of_strain_under_uniaxial_stress": {"[1 1 0], [1 -1 0], [1 0 -1], [0 1 1], [0 1 -1], [1 0 1]": {"HSE06": -15, "DD-r²SCAN": -17, "r²SCAN": -15}}}}], "levels": [{"transition": "(+2/+1)", "above_the_valence_band_eV": {"HSE06": 0.66, "DD-r²SCAN": 0.8, "r²SCAN": 0.52}, "growth_of_its_distance_from_the_valence_band_meV_per_GPa": {"HSE06": -31, "DD-r²SCAN": -28, "r²SCAN": -30}, "growth_of_its_distance_from_the_conduction_band_meV_per_GPa": {"HSE06": 94, "DD-r²SCAN": 90, "r²SCAN": 88}}, {"transition": "(+1/0)", "above_the_valence_band_eV": {"HSE06": 1.88, "DD-r²SCAN": 2.0, "r²SCAN": 1.5}, "growth_of_its_distance_from_the_valence_band_meV_per_GPa": {"HSE06": -5, "DD-r²SCAN": -4, "r²SCAN": -8}, "growth_of_its_distance_from_the_conduction_band_meV_per_GPa": {"HSE06": 68, "DD-r²SCAN": 65, "r²SCAN": 67}}], "agreement_of_the_methods": "Each of the defect's volumes and slopes has 3 methods. Of the 17 that aren't close to zero, they agree on every sign, and their range is a median 8% of the largest size. They agree on the order of the charges' volumes.", "series_in_HSE06": {"hydrostatic_pressure": {"volume_change_%": [-1.5, 0.0, 1.5], "pressure_GPa": [1.16, 0.0, -1.09], "band_gap_eV": [3.355, 3.284, 3.213], "charge_+2": {"change_in_formation_energy_meV": [95, 0, -94], "the_same_at_the_conduction_band_meV": [237, 0, -236], "mean_distance_from_Ti_to_its_4_nearest_S_Å": [2.275, 2.281, 2.286]}, "charge_+1": {"change_in_formation_energy_meV": [59, 0, -57], "the_same_at_the_conduction_band_meV": [130, 0, -128], "mean_distance_from_Ti_to_its_4_nearest_S_Å": [2.361, 2.369, 2.378]}, "charge_0": {"change_in_formation_energy_meV": [54, 0, -52], "mean_distance_from_Ti_to_its_4_nearest_S_Å": [2.439, 2.452, 2.464]}, "(+2/+1)_above_the_valence_band_eV": [0.624, 0.659, 0.696], "(+1/0)_above_the_valence_band_eV": [1.873, 1.879, 1.884]}, "biaxial_strain_on_(0 0 1)_unless_another_is_named": {"strain_%": [-2.0, -1.0, 0.0, 1.0, 2.0], "stress_GPa": [-1.97, -0.95, 0.0, 0.9, 1.75], "volume_change_per_unit_strain": 0.82, "band_gap_eV": [3.3, 3.295, 3.284, 3.194, 3.108], "rise_of_the_valence_top_beyond_its_mean_slope_meV": [58, 27, 0, 50, 95], "what_spin–orbit_coupling_would_add_to_that_rise_meV": [-1, -1, 0, -14, -19], "charge_+2": {"change_in_formation_energy_meV": [207, 104, 0, 45, 76], "the_same_at_the_conduction_band_meV": [239, 126, 0, -135, -276], "mean_distance_from_Ti_to_its_4_nearest_S_Å": [2.275, 2.278, 2.281, 2.283, 2.286]}, "charge_+1": {"plane": ["(1 0 0)", "(1 0 0)", null, "(0 0 1)", "(0 0 1)"], "change_in_formation_energy_meV": [89, 45, 0, 9, 10], "the_same_at_the_conduction_band_meV": [105, 56, 0, -81, -166], "mean_distance_from_Ti_to_its_4_nearest_S_Å": [2.362, 2.365, 2.369, 2.374, 2.38]}, "charge_0": {"change_in_formation_energy_meV": [52, 28, 0, -30, -63], "mean_distance_from_Ti_to_its_4_nearest_S_Å": [2.44, 2.445, 2.452, 2.458, 2.464]}, "(+2/+1)_above_the_valence_band_eV": [0.542, 0.601, 0.659, 0.623, 0.593], "(+1/0)_above_the_valence_band_eV": [1.842, 1.861, 1.879, 1.839, 1.806]}, "uniaxial_stress_along_[1 1 0]_unless_another_is_named": {"strain_%": [-1.0, 0.0, 1.0], "stress_GPa": [-0.96, 0.0, 0.93], "volume_change_per_unit_strain": 0.42, "band_gap_eV": [3.26, 3.284, 3.237], "rise_of_the_valence_top_beyond_its_mean_slope_meV": [42, 0, 25], "what_spin–orbit_coupling_would_add_to_that_rise_meV": [-13, 0, -5], "charge_+2": {"change_in_formation_energy_meV": [108, 0, 23], "the_same_at_the_conduction_band_meV": [60, 0, -71], "mean_distance_from_Ti_to_its_4_nearest_S_Å": [2.279, 2.281, 2.282]}, "charge_+1": {"direction": ["[0 1 1]", null, "[1 1 0]"], "change_in_formation_energy_meV": [51, 0, 5], "the_same_at_the_conduction_band_meV": [27, 0, -42], "mean_distance_from_Ti_to_its_4_nearest_S_Å": [2.367, 2.369, 2.372]}, "charge_0": {"change_in_formation_energy_meV": [14, 0, -16], "mean_distance_from_Ti_to_its_4_nearest_S_Å": [2.448, 2.452, 2.455]}, "(+2/+1)_above_the_valence_band_eV": [0.602, 0.659, 0.642], "(+1/0)_above_the_valence_band_eV": [1.842, 1.879, 1.859]}}, "run_times": ["HSE06 relaxation and search for lower states of the perfect supercell, in the DFT code (256 atoms): 50 s on one H200.", "HSE06 relaxation and search for lower states, in the DFT code, 3 runs (256 atoms): 64 to 159 s each on one H100.", "HSE06 relaxations and searches for lower states under strain of the perfect supercell, in the DFT code, 5 runs (256 atoms): 87 to 178 s each on one H200.", "HSE06 relaxations and searches for lower states under strain, in the DFT code, 3 runs (256 atoms): 438 to 991 s each on one H100.", "DD-r²SCAN relaxation and search for lower states of the perfect supercell, in the DFT code (256 atoms): 86 s on one H200.", "DD-r²SCAN relaxation and search for lower states, in the DFT code, 3 runs (256 atoms): 103 to 162 s each on one H100.", "r²SCAN relaxation and search for lower states of the perfect supercell, in the DFT code (256 atoms): 191 s on 32 vCPUs (AMD EPYC).", "r²SCAN relaxation and search for lower states, in the DFT code, 3 runs (256 atoms): 273 to 941 s each on 32 vCPUs (Intel Xeon)."]}